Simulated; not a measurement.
{"reaction": "TaI5 + AlCl3 → TaClI4 + AlCl2I", "what": "Exchange of ligands in the gas: I on Ta changes places with Cl on the Al of AlCl3.", "about": "One reaction of two uncharged molecules in the gas. The first is a precursor for atomic layer or chemical vapour deposition, a fragment of one or the product of its earlier exchanges, and the other a co-reactant, etchant, by-product or radical that it may meet. Such reactions run where doses overlap, and are only analogues of those on a surface. The reaction was listed by rule, so the same pair may react faster in another way, and its molecules may never have been made. Each is taken as a monomer, though some, such as BH3 and many of Al's, dimerise. Formulas show which atoms are joined, and no multiple bonds.", "method": {"program": "PySCF 2.15.1, in Gaussian basis sets with density fitting. Elements beyond Kr have scalar-relativistic core potentials, and lighter ones no relativity.", "search": "The learned potential OrbMol-v2 searched each molecule's shapes, conformers and spins. It sought the path from random guesses with the bonds half made, and by drawing the free molecules together, and followed each saddle down on both sides. Isomers of one complex are taken to interconvert freely.", "structures": "The lowest few forms of each molecule and the lowest path's saddles were relaxed in ωB97X-D3(BJ), in def2-TZVP with def2-SVP on C and H. So were that path's intermediates, and the reactants' complex and the deepest one where the potential binds them by over 34 kJ/mol, in one whole spin. That functional also gave the harmonic vibrations (by finite differences), the dipoles, the Mayer bond orders and the Hirshfeld charges, whose free atoms are spherical, spin-restricted Hartree–Fock ones.", "energies": "Single points on those structures in def2-TZVPD, with no counterpoise correction. ωB97M-V is the main method, and each molecule has the spin that is lowest in it. Open shells are unrestricted, and so is a singlet saddle, pair's complex or molecule with a partly filled d shell, where ωB97X-D3(BJ) finds that lower. Those states were tested for stability only in that functional, from which the others start. The d⁰ molecules of Cr, Ru and Os were tested too, unless a doubt says otherwise, but are taken as open shells only where all four functionals prefer that by 8 kJ/mol or more, since exact exchange favours it. Other singlet molecules are restricted and untested. r²SCAN has no exact exchange, and usually puts barriers too low. Spin–orbit coupling is left out, but for the levels of free O, OH and halogen atoms, which are from separate first-order PBE0 runs in our DFT code.", "CCSD(T)": "On restricted Hartree–Fock orbitals with a frozen core, in def2-TZVPP, plus MP2's change on going to def2-QZVPP. It isn't extrapolated to a complete basis. Transition metals' outer s and p shells, and the d shells of Ga to Br and In to I, are correlated in these valence bases with no counterpoise correction, which overbinds their saddles and complexes (by up to 26 kJ/mol, or 39%, in a few tests in MP2).", "thermal_terms": "Ideal gases at 1 bar, of rigid rotors with unscaled harmonic vibrations, each in one conformer. The entropy of modes under about 100 cm⁻¹ is damped by Grimme's formula. All the methods share these terms.", "rates": "Transition-state theory from the free reactants over each saddle, with Eckart's tunnelling. That is in series with their meeting, as hard spheres 5 Å across, and with the products' parting, by detailed balance with such a meeting (or for a single product, with its falling apart at kT/h). They're forward rates, in the limit of high pressure, with any complex in a steady state. An error of 10 kJ/mol changes one eightfold at 300 °C. The shared entropies' error can be tenfold too, and isn't in the spread."}, "known_errors": ["Against measurements on small molecules, ωB97M-V missed three of our five marks. Its reaction enthalpies are off by 7 kJ/mol on average (8%) in 27 cases with no transition metal, which passed, and by 20 (24%) in 14 with one, which missed. Its 16 rates of abstraction are off threefold on average, which passed. Its 12 other rates are off twentyfold, and their changes between like cases by 106%, which missed. The worst are its only two of transition metals: Ti(NMe2)4 with NH3 is ten million times too slow, for no known reason, and Fe(CO)4 with H2, which changes spin, 20,000 times too fast. Its 20 activation energies are off by 7 kJ/mol (42%), which missed. In that order CCSD(T), which lacks that Ti case, is off by 6%, 16%, elevenfold, eightfold and 21%. Four more cases have no calculated rate. Nearly all the rates are of silanes and germanes, and none is of Mo, W, Ru, Rh or Ir, nor of an exchange between centres, a silylation, an addition to an oxo or a transfer of O.", "In 47 random cases with a rate, most of them small, a separate search from other random starts gave one over ten times higher in 1 (2%), by 300,000 times, and over ten times lower in 2.", "DFT refines only the potential's lowest saddle for a stage, unless that fails. "], "molecules": {"TaI5": {"spin": "singlet", "reacting_bonds": ["Ta–I 2.61 Å, order 1.26"], "charges_e": ["Ta +0.34"], "dipole_D": 0.01, "symmetry_number": 6}, "AlCl3": {"spin": "singlet", "reacting_bonds": ["Al–Cl 2.07 Å, order 1.27"], "charges_e": ["Al +0.54"], "dipole_D": 0.0, "symmetry_number": 6}, "TaClI4": {"spin": "singlet", "reacting_bonds": ["Ta–Cl 2.31 Å, order 1.17"], "charges_e": ["Ta +0.38"], "dipole_D": 0.32, "symmetry_number": 3}, "AlCl2I": {"spin": "singlet", "reacting_bonds": ["Al–I 2.42 Å, order 1.29"], "charges_e": ["Al +0.47"], "dipole_D": 0.6, "symmetry_number": 2}}, "reaction_enthalpy_at_298_K_kJ_mol": {"ωB97M-V": -7.3, "PW6B95-D3(BJ)": -0.4, "PBE0-D3(BJ)": -3.8, "r²SCAN-D4": -6.8, "CCSD(T)": 1.9, "range": "9.2 kJ/mol, of values near zero", "signs": "too near zero to tell"}, "of_which_zero_point_kJ_mol": 0.1, "reaction_entropy_at_298_K_J_mol_K": 19.2, "ωB97M-V_reaction_free_energy_at_1_bar_kJ_mol": {"100 °C": -14.6, "200 °C": -16.9, "300 °C": -19.2, "400 °C": -21.5}, "paths": [{"whole_spin": "singlet", "tries": 64, "path": "The lowest found. A lower one may exist.", "stages": [{"no_barrier": "On the potential the free reactants can fall together into an intermediate with both the old and the new bonds with no barrier. ωB97X-D3(BJ) single points at 20 places on that approach, from +9 to -126 kJ/mol over those molecules in their lowest spins, show none over 4 kJ/mol, though one between two of them wouldn't show, and that functional and basis tend to bind more than ωB97M-V does."}, {"no_barrier": "On the potential the free products can fall together into an intermediate with both the old and the new bonds with no barrier. ωB97X-D3(BJ) single points at 23 places on that approach, from +6 to -133 kJ/mol over those molecules in their lowest spins, show none over 4 kJ/mol, though one between two of them wouldn't show, and that functional and basis tend to bind more than ωB97M-V does."}], "lowest_complexes_found": [{"what": "an intermediate with both the old and the new bonds", "enthalpy_over_the_free_reactants_at_298_K_kJ_mol": {"ωB97M-V": -91.9, "PW6B95-D3(BJ)": -102.9, "PBE0-D3(BJ)": -96.5, "r²SCAN-D4": -79.7, "range": "23.2 kJ/mol, 25% of their mean size", "signs": "agree"}, "entropy_at_298_K_J_mol_K": -169.0, "parting": ["Ta–I 2.89 Å, order 0.66", "Al–Cl 2.22 Å, order 0.76"], "forming": ["Ta–Cl 2.61 Å, order 0.51", "Al–I 2.56 Å, order 0.73"], "charge_on_the_first_reactants_atoms_e": 0.18}, {"what": "the products' complex", "enthalpy_over_the_free_reactants_at_298_K_kJ_mol": {"ωB97M-V": -98.2, "PW6B95-D3(BJ)": -105.4, "PBE0-D3(BJ)": -100.7, "r²SCAN-D4": -90.1, "range": "15.3 kJ/mol, 16% of their mean size", "signs": "agree"}, "entropy_at_298_K_J_mol_K": -176.9, "parting": ["Ta–I 5.18 Å, order 0.00", "Al–Cl 2.22 Å, order 0.75"], "forming": ["Ta–Cl 2.60 Å, order 0.52", "Al–I 2.44 Å, order 1.23"], "other_bonds_between_the_two": ["Ta–Cl 2.60 Å, order 0.52"], "charge_on_the_first_reactants_atoms_e": 0.05}, {"what": "the reactants' complex", "enthalpy_over_the_free_reactants_at_298_K_kJ_mol": {"ωB97M-V": -58.3, "PW6B95-D3(BJ)": -67.2, "PBE0-D3(BJ)": -65.1, "r²SCAN-D4": -53.5, "range": "13.7 kJ/mol, 22% of their mean size", "signs": "agree"}, "entropy_at_298_K_J_mol_K": -159.0, "parting": ["Ta–I 2.81 Å, order 0.77", "Al–Cl 2.11 Å, order 1.11"], "forming": ["Ta–Cl 4.32 Å, order 0.03", "Al–I 2.67 Å, order 0.61"], "charge_on_the_first_reactants_atoms_e": 0.39}]}], "rates": {"no_saddle": "The methods enter only by the reaction's free energy, so their agreement says nothing of the rate's error.", "°C": [100, 200, 300, 400], "log10_rate_constant_cm3_per_molecule_and_s": {"ωB97M-V": [-9.7, -9.6, -9.6, -9.6], "PW6B95-D3(BJ)": [-9.7, -9.7, -9.6, -9.6], "PBE0-D3(BJ)": [-9.7, -9.7, -9.6, -9.6], "r²SCAN-D4": [-9.7, -9.6, -9.6, -9.6], "CCSD(T)": [-9.8, -9.7, -9.7, -9.6], "range": [0.1, 0.1, 0.1, 0.0]}, "ωB97M-V_log10_chance_per_collision": [0.0, 0.0, 0.0, 0.0], "ωB97M-V_limited_at_300_°C_by": "the reactants' meeting, so this is only a ceiling, and the need to line up can make the real rate far lower"}, "run_times": ["search over shapes, conformers and spins, with the learned potential OrbMol-v2, 4 runs (4 to 6 atoms): 13 to 23 s each on 4 vCPUs (AMD EPYC).", "ωB97X-D3(BJ) relaxations and vibrations, and single points in four functionals, in PySCF, 3 runs (4 to 6 atoms): 58 to 1,245 s each on 8 vCPUs (AMD EPYC).", "ωB97X-D3(BJ) relaxations and vibrations, and single points in four functionals, in PySCF (4 atoms): 68 s on 4 vCPUs (AMD EPYC).", "search for a reaction's path, with the learned potential OrbMol-v2 (10 atoms): 197 s on 16 vCPUs (AMD EPYC).", "ωB97X-D3(BJ) single points along a path, in PySCF, 2 runs (10 atoms): 902 to 1,064 s each on 32 vCPUs (AMD EPYC, Intel Xeon).", "ωB97X-D3(BJ) relaxation of a complex, its vibrations, and single points in four functionals, in PySCF, 3 runs (10 atoms): 1,665 to 2,217 s each on 32 vCPUs (AMD EPYC, Intel Xeon).", "CCSD(T) in a triple-zeta basis, and MP2 in that and a quadruple-zeta one, in PySCF (6 atoms): 3,998 s on 32 vCPUs (AMD EPYC).", "CCSD(T) in a triple-zeta basis, and MP2 in that and a quadruple-zeta one, in PySCF (4 atoms): 81 s on 4 vCPUs (AMD EPYC).", "CCSD(T) in a triple-zeta basis, and MP2 in that and a quadruple-zeta one, in PySCF (6 atoms): 3,257 s on 16 vCPUs (AMD EPYC).", "CCSD(T) in a triple-zeta basis, and MP2 in that and a quadruple-zeta one, in PySCF (4 atoms): 86 s on 8 vCPUs (Intel Xeon)."]}